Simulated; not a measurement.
{"reaction": "Zr(N(CH3)2)4 + HOSiH2OSiH2OH → Zr(OSiH2OSiH2OH)(N(CH3)2)3 + HN(CH3)2", "site": "HOSiH2OSiH2OH stands for a pair of neighbouring silanols. The surface is silica.", "what": "Exchange. It breaks Zr–N and H–O, and makes Zr–O and H–N.", "about": "In area-selective deposition, unwanted growth often starts at a few sites or flaws of the surface that should stay bare. This is one first reaction at such a site, of a precursor, a fragment of one, an inhibitor, a co-reactant or a by-product. The second reactant is a small molecule that stands for one site of a surface, and its other groups only cap the bonds that would go on into the solid. It's free in the gas, so it lacks the solid's stiffness, crowding and neighbouring sites, and a cap that bends round and binds can set a value or a trend. Each molecule is taken as a monomer, though some dimerise, as many of Al's do. The entropies and rates are those of two free molecules, so they don't give a chance of sticking to a surface. The reaction was listed by rule, so the same pair may react faster in another way, and its molecules may never have been made. A complex may be held by a cap, and needn't be the lowest. Formulas show which atoms were joined at the start, and no multiple bonds.", "method": {"program": "PySCF 2.15.1, in Gaussian basis sets with density fitting. Elements beyond Kr have scalar-relativistic core potentials, and lighter ones no relativity.", "search": "The learned potential OrbMol-v2 searched each molecule's shapes, conformers and spins. It sought the path from random guesses with the bonds half made, and by drawing the free molecules together, and followed each saddle down on both sides. Isomers of one complex are taken to interconvert freely.", "structures": "The lowest few forms of each molecule and the lowest path's saddles were relaxed in ωB97X-D3(BJ), in def2-TZVP with def2-SVP on C and H. So were that path's intermediates, and the reactants' complex and the deepest one where the potential binds them by over 34 kJ/mol, in one whole spin. That functional also gave the harmonic vibrations (by finite differences), the dipoles, the Mayer bond orders and the Hirshfeld charges, whose free atoms are spherical, spin-restricted Hartree–Fock ones.", "energies": "Single points on those structures in def2-TZVPD, with no counterpoise correction. ωB97M-V is the main method, and each molecule has the spin that is lowest in it. Open shells are unrestricted, and so is a singlet saddle, pair's complex or molecule with a partly filled d shell, where ωB97X-D3(BJ) finds that lower. Those states were tested for stability only in that functional, from which the others start. The d⁰ molecules of Cr, Ru and Os were tested too, unless a doubt says otherwise, but are taken as open shells only where all four functionals prefer that by 8 kJ/mol or more, since exact exchange favours it. Other singlet molecules are restricted and untested. r²SCAN has no exact exchange, and usually puts barriers too low. Spin–orbit coupling is left out, but for the levels of free O, OH and halogen atoms, which are from separate first-order PBE0 runs in our DFT code.", "thermal_terms": "Ideal gases at 1 bar, of rigid rotors with unscaled harmonic vibrations, each in one conformer. The entropy of modes under about 100 cm⁻¹ is damped by Grimme's formula. All the methods share these terms.", "rates": "Transition-state theory from the free reactants over each saddle, with Eckart's tunnelling. That is in series with their meeting, as hard spheres 5 Å across, and with the products' parting, by detailed balance with such a meeting (or for a single product, with its falling apart at kT/h). They're forward rates, in the limit of high pressure, with any complex in a steady state. An error of 10 kJ/mol changes one eightfold at 300 °C. The shared entropies' error can be tenfold too, and isn't in the spread."}, "known_errors": ["Against measurements on small molecules, ωB97M-V missed three of our five marks. Its reaction enthalpies are off by 7 kJ/mol on average (8%) in 27 cases with no transition metal, which passed, and by 20 (24%) in 14 with one, which missed. Its 16 rates of abstraction are off threefold on average, which passed. Its 12 other rates are off twentyfold, and their changes between like cases by 106%, which missed. The worst are its only two of transition metals: Ti(NMe2)4 with NH3 is ten million times too slow, for no known reason, and Fe(CO)4 with H2, which changes spin, 20,000 times too fast. Its 20 activation energies are off by 7 kJ/mol (42%), which missed. In that order CCSD(T), which lacks that Ti case, is off by 6%, 16%, elevenfold, eightfold and 21%. Four more cases have no calculated rate. Nearly all the rates are of silanes and germanes, and none is of Mo, W, Ru, Rh or Ir, nor of an exchange between centres, a silylation, an addition to an oxo or a transfer of O.", "In 47 random cases with a rate, most of them small, a separate search from other random starts gave one over ten times higher in 1 (2%), by 300,000 times, and over ten times lower in 2.", "DFT refines only the potential's lowest saddle for a stage, unless that fails. ", "No site's model was checked against a measurement on a surface. So a small difference between two sites may be chance."], "molecules": {"Zr(N(CH3)2)4": {"spin": "singlet", "reacting_bonds": ["Zr–N 2.05 Å, order 0.90"], "charges_e": ["Zr +0.67"], "dipole_D": 0.02, "symmetry_number": 2}, "HOSiH2OSiH2OH": {"spin": "singlet", "reacting_bonds": ["H–O 0.97 Å, order 0.93"], "dipole_D": 2.44, "symmetry_number": 1}, "Zr(OSiH2OSiH2OH)(N(CH3)2)3": {"spin": "singlet", "reacting_bonds": ["Zr–O 1.99 Å, order 0.79"], "charges_e": ["Zr +0.72"], "dipole_D": 4.24, "symmetry_number": 1}, "HN(CH3)2": {"spin": "singlet", "reacting_bonds": ["H–N 1.01 Å, order 0.98"], "dipole_D": 1.07, "symmetry_number": 1}}, "reaction_enthalpy_at_298_K_kJ_mol": {"ωB97M-V": -118.8, "PW6B95-D3(BJ)": -117.7, "PBE0-D3(BJ)": -117.3, "r²SCAN-D4": -120.1, "range": "2.8 kJ/mol, 2% of their mean size", "signs": "agree"}, "of_which_zero_point_kJ_mol": 9.3, "reaction_entropy_at_298_K_J_mol_K": -28.7, "ωB97M-V_reaction_free_energy_at_1_bar_kJ_mol": {"100 °C": -108.2, "200 °C": -105.4, "300 °C": -102.5, "400 °C": -99.4}, "paths": [{"whole_spin": "singlet", "tries": 88, "path": "The lowest found. A lower one may exist.", "stages": [{"no_barrier": "On the potential the free reactants can fall together into the products' complex with no barrier. ωB97X-D3(BJ) single points at 20 places on that approach, from +10 to -218 kJ/mol over those molecules in their lowest spins, show none over 4 kJ/mol, though one between two of them wouldn't show, and that functional and basis tend to bind more than ωB97M-V does."}], "lowest_complexes_found": [{"what": "the products' complex", "enthalpy_over_the_free_reactants_at_298_K_kJ_mol": {"ωB97M-V": -199.4, "PW6B95-D3(BJ)": -191.3, "PBE0-D3(BJ)": -192.6, "r²SCAN-D4": -193.8, "range": "8.1 kJ/mol, 4% of their mean size", "signs": "agree"}, "entropy_at_298_K_J_mol_K": -220.1, "parting": ["Zr–N 2.49 Å, order 0.29", "H–O 2.85 Å, order 0.00"], "forming": ["Zr–O 2.00 Å, order 0.75", "H–N 1.02 Å, order 0.94"], "charge_on_the_first_reactants_atoms_e": 0.32}, {"what": "the reactants' complex", "enthalpy_over_the_free_reactants_at_298_K_kJ_mol": {"ωB97M-V": -87.8, "PW6B95-D3(BJ)": -89.6, "PBE0-D3(BJ)": -77.3, "r²SCAN-D4": -75.6, "range": "14.0 kJ/mol, 17% of their mean size", "signs": "agree"}, "entropy_at_298_K_J_mol_K": -259.8, "parting": ["Zr–N 2.09 Å, order 0.76", "H–O 0.99 Å, order 0.88"], "forming": ["Zr–O 3.76 Å, order 0.00", "H–N 1.91 Å, order 0.07"], "other_bonds_between_the_two": ["Zr–O 2.42 Å, order 0.35", "Zr–O 2.43 Å, order 0.21", "N–Si 1.95 Å, order 0.73"], "charge_on_the_first_reactants_atoms_e": 0.14}]}], "rates": {"no_saddle": "The methods enter only by the reaction's free energy, so their agreement says nothing of the rate's error.", "°C": [100, 200, 300, 400], "log10_rate_constant_cm3_per_molecule_and_s": {"hard spheres": [-9.6, -9.6, -9.5, -9.5]}, "ωB97M-V_log10_chance_per_collision": [0.0, 0.0, 0.0, 0.0], "ωB97M-V_limited_at_300_°C_by": "the reactants' meeting, so this is only a ceiling, and the need to line up can make the real rate far lower"}, "doubts": ["Some of these results are doubtful; see the notes after them."], "notes_on_the_results": {"doubts": ["The proton passes straight from the first OH. ", "In ωB97X-D3(BJ) Zr(OSiH2OSiH2OH)(N(CH3)2)3 has a singlet form at least 109 kJ/mol lower, in which one O–H bond has parted and a new N–H bond has formed, so it may not last."]}, "run_times": ["search over shapes, conformers and spins, with the learned potential OrbMol-v2, 2 runs (37 to 38 atoms): 177 to 220 s each on 16 vCPUs (AMD EPYC).", "ωB97X-D3(BJ) relaxations and vibrations, and single points in four functionals, in PySCF (37 atoms): 5,723 s on 16 vCPUs (AMD EPYC).", "search over shapes, conformers and spins, with the learned potential OrbMol-v2, 2 runs (10 to 11 atoms): 25 to 36 s each on 4 vCPUs (AMD EPYC, Intel Xeon).", "ωB97X-D3(BJ) relaxations and vibrations, and single points in four functionals, in PySCF (11 atoms): 267 s on 8 vCPUs (AMD EPYC).", "ωB97X-D3(BJ) relaxations and vibrations, and single points in four functionals, in PySCF (38 atoms): 7,587 s on 32 vCPUs (AMD EPYC).", "ωB97X-D3(BJ) relaxations and vibrations, and single points in four functionals, in PySCF (10 atoms): 95 s on 4 vCPUs (AMD EPYC).", "search for a reaction's path, with the learned potential OrbMol-v2 (48 atoms): 4,196 s on 16 vCPUs (AMD EPYC).", "ωB97X-D3(BJ) single points along a path, in PySCF (48 atoms): 1,871 s on 32 vCPUs (AMD EPYC).", "ωB97X-D3(BJ) relaxation of a complex, its vibrations, and single points in four functionals, in PySCF, 2 runs (48 atoms): 15,248 to 19,016 s each on 32 vCPUs (AMD EPYC, Intel Xeon)."]}